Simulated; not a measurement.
{"series": "Local modes of N_O–Ti_Hf in monoclinic HfO₂, by charge", "what_changes": "the charge", "about": "These values are gathered from the members' own records, and the series may have further members that aren't given here. A pair of members is compared in the methods that have both. The methods disagree on it if two put it in opposite orders, each by more than any stated margin, and it's otherwise too close to tell if one is within that margin. Signs are counted likewise. A percentage is null where the mean size is within the margin. Agreement between methods doesn't show that they're right.", "quantities": [{"quantity": "the harmonic wavenumber of the highest local vibrational mode of the defect's light atoms and their neighbours, in cm⁻¹", "methods_and_checks": ["Plane-wave PAW DFT in VASP, by finite displacements, in cells of 64 to 224 sites. Each method relaxes the defect itself, on one fixed lattice. A mode counts as local only outside the host's phonon bands, so a defect with none may still vibrate faster than one whose mode lies in a gap between them. Another method's value is for the mode that is highest in r²SCAN, though it may not be that method's own highest. It's r²SCAN's value times their ratio, which may be from a smaller cell or fewer k-points. A small v is a vacancy. For modes of heavier atoms, r²SCAN passed a check against 45 measured lines in semiconductors, with none in an oxide. It found no mode for one. Its harmonic values of the rest were 2.0% off on average and 9% at worst, and its changes between defects in one host were 8% off, with the right sign in 269 of the 270 that were over 3%. HSE06 was about 2% off, and PBEsol and RPBE 3 to 4% too low."], "members": [{"member": "+2", "note": "In r²SCAN it lies 21% above the host's phonon bands. The light atom with the largest share is N (54%), which is nearest to O at 1.38 Å and Ti at 2.02 Å.", "r²SCAN": 991.0, "HSE06": 1064.0, "PBEsol": 1011.0, "RPBE": 979.0}, {"member": "+3", "note": "In r²SCAN it lies 12% above the host's phonon bands. The light atom with the largest share is N (57%), which is nearest to O at 1.44 Å and O at 1.45 Å. Its form may be metastable in r²SCAN.", "r²SCAN": 922.0, "HSE06": 988.0, "PBEsol": 924.0, "RPBE": 900.0}], "agreement": {"margin": 10.0, "all methods": {"on_each_member's_sign": {"agree": 2, "disagree": 0}, "on_each_pair's_order": {"agree": 1, "disagree": 0}}, "HSE06 against r²SCAN": {"on_each_member's_sign": {"agree": 2, "disagree": 0}, "on_each_pair's_order": {"agree": 1, "disagree": 0}, "mean_difference": 69.5, "mean_absolute_difference_as_percent_of_the_mean_size": 7.3, "mean_absolute_difference_in_changes_between_members_as_percent_of_their_mean_size": 10.1}, "PBEsol against r²SCAN": {"on_each_member's_sign": {"agree": 2, "disagree": 0}, "on_each_pair's_order": {"agree": 1, "disagree": 0}, "mean_difference": 11.0, "mean_absolute_difference_as_percent_of_the_mean_size": 1.2, "mean_absolute_difference_in_changes_between_members_as_percent_of_their_mean_size": 26.1}, "RPBE against r²SCAN": {"on_each_member's_sign": {"agree": 2, "disagree": 0}, "on_each_pair's_order": {"agree": 1, "disagree": 0}, "mean_difference": -17.0, "mean_absolute_difference_as_percent_of_the_mean_size": 1.8, "mean_absolute_difference_in_changes_between_members_as_percent_of_their_mean_size": 14.5}}}]}